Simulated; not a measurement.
{"series": "Paramagnetic pairs with a vacancy of O in bixbyite Y₂O₃, at the charge +2", "what_changes": "its partner (a small v is a vacancy)", "about": "These values are gathered from the members' own records, and the series may have further members that aren't given here. A pair of members is compared in the methods that have both. The methods disagree on it if two put it in opposite orders, each by more than any stated margin, and it's otherwise too close to tell if one is within that margin. Signs are counted likewise. A percentage is null where the mean size is within the margin. Agreement between methods doesn't show that they're right.", "quantities": [{"quantity": "the principal hyperfine coupling of ¹⁷O, for the shell and along the axis where it's largest in HSE06, in MHz", "methods_and_checks": ["These are calculated by DFT in VASP, in HSE06, a dielectric-dependent PBE0, r²SCAN and PBEsol, all at HSE06's static structure, with no spin–orbit coupling. Even in the hybrids, a small isotropic part can be off by tens of per cent or more for that reason, as each record's tests on radicals show. Each cell has one k-point. For the same spin density a coupling goes as 1/S. Against measured couplings, HSE06's median error in size was 7% for nuclei other than transition-metal guests' own, which passed our check, and 39% for those, which missed it: d³ and d⁵ ions were too small, and the d⁷ and d⁸ ions of Co, Ni and Cu too large."], "members": [{"member": "N_O, S = 1/2", "HSE06": -17.2, "DD-PBE0": -16.9, "r²SCAN": -23.0, "PBEsol": -22.8}, {"member": "Si_Y, S = 1/2", "note": "on site 2 of Y's 2 kinds (6 O at a mean 2.28 Å in the crystal)", "HSE06": -28.9, "DD-PBE0": -29.2, "r²SCAN": -32.5, "PBEsol": -27.4}], "agreement": {"margin": 1.0, "all methods": {"on_each_member's_sign": {"agree": 2, "disagree": 0}, "on_each_pair's_order": {"agree": 1, "disagree": 0}}, "DD-PBE0 against HSE06": {"on_each_member's_sign": {"agree": 2, "disagree": 0}, "on_each_pair's_order": {"agree": 1, "disagree": 0}, "mean_difference": 0.0, "mean_absolute_difference_as_percent_of_the_mean_size": 1.3, "mean_absolute_difference_in_changes_between_members_as_percent_of_their_mean_size": 5.1}, "r²SCAN against HSE06": {"on_each_member's_sign": {"agree": 2, "disagree": 0}, "on_each_pair's_order": {"agree": 1, "disagree": 0}, "mean_difference": -4.7, "mean_absolute_difference_as_percent_of_the_mean_size": 20.4, "mean_absolute_difference_in_changes_between_members_as_percent_of_their_mean_size": 18.8}, "PBEsol against HSE06": {"on_each_member's_sign": {"agree": 2, "disagree": 0}, "on_each_pair's_order": {"agree": 1, "disagree": 0}, "mean_difference": -2.05, "mean_absolute_difference_as_percent_of_the_mean_size": 15.4, "mean_absolute_difference_in_changes_between_members_as_percent_of_their_mean_size": 60.7}}}, {"quantity": "the principal hyperfine coupling of ⁸⁹Y, for the shell and along the axis where it's largest in HSE06, in MHz", "methods_and_checks": ["These are calculated by DFT in VASP, in HSE06, a dielectric-dependent PBE0, r²SCAN and PBEsol, all at HSE06's static structure, with no spin–orbit coupling. Even in the hybrids, a small isotropic part can be off by tens of per cent or more for that reason, as each record's tests on radicals show. Each cell has one k-point. For the same spin density a coupling goes as 1/S. Against measured couplings, HSE06's median error in size was 7% for nuclei other than transition-metal guests' own, which passed our check, and 39% for those, which missed it: d³ and d⁵ ions were too small, and the d⁷ and d⁸ ions of Co, Ni and Cu too large."], "members": [{"member": "N_O, S = 1/2", "HSE06": -42.7, "DD-PBE0": -42.8, "r²SCAN": -48.4, "PBEsol": -41.0}, {"member": "Si_Y, S = 1/2", "note": "on site 2 of Y's 2 kinds (6 O at a mean 2.28 Å in the crystal)", "HSE06": -96.1, "DD-PBE0": -96.5, "r²SCAN": -102.0, "PBEsol": -95.4}], "agreement": {"margin": 1.0, "all methods": {"on_each_member's_sign": {"agree": 2, "disagree": 0}, "on_each_pair's_order": {"agree": 1, "disagree": 0}}, "DD-PBE0 against HSE06": {"on_each_member's_sign": {"agree": 2, "disagree": 0}, "on_each_pair's_order": {"agree": 1, "disagree": 0}, "mean_difference": -0.25, "mean_absolute_difference_as_percent_of_the_mean_size": 0.4, "mean_absolute_difference_in_changes_between_members_as_percent_of_their_mean_size": 0.6}, "r²SCAN against HSE06": {"on_each_member's_sign": {"agree": 2, "disagree": 0}, "on_each_pair's_order": {"agree": 1, "disagree": 0}, "mean_difference": -5.8, "mean_absolute_difference_as_percent_of_the_mean_size": 8.4, "mean_absolute_difference_in_changes_between_members_as_percent_of_their_mean_size": 0.4}, "PBEsol against HSE06": {"on_each_member's_sign": {"agree": 2, "disagree": 0}, "on_each_pair's_order": {"agree": 1, "disagree": 0}, "mean_difference": 1.2, "mean_absolute_difference_as_percent_of_the_mean_size": 1.7, "mean_absolute_difference_in_changes_between_members_as_percent_of_their_mean_size": 1.9}}}]}